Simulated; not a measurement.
{"material": "C2/c Ta₂O₅(110) on Pnma MoO₃(100)", "family": "junctions of semiconductors and insulators", "design": {"substrate": "MoO3", "film": "Ta2O5", "fit": 1}, "method": "One abrupt interface between two stoichiometric slabs in vacuum, at 0 K, with the film strained to the substrate. Indices are on the axes of each space group's standard setting. Each crystal was relaxed beforehand in r²SCAN+rVV10 in VASP. The learned potential PET-MAD ranked its faces and endings, and with D3 chose the arrangement, and but for magnetic metals and some other magnets set the film's thinning and inner displacements and each slab's far face, which DFT holds as they are. r²SCAN+rVV10 in our DFT code (PAW, 480 eV, dipole correction) relaxed up to 6 Å on each side of the interface, and the same atoms of each slab alone, for up to three pairs of endings. The values are those of the pair with the highest work of separation less the cost of its two cuts, which is the potential's less what the bare slabs gain in DFT. Band edges are those of the unstrained bulk crystals in HSE06, plus any spin–orbit shift from r²SCAN in VASP, lined up by the atoms' potentials in each slab's middle, and followed to the interface along any field there.", "check_against_measurements": {"summary": "The valence offsets were compared with published measurements on 103 pairs, whatever face was measured, and the conduction offsets on 40, many of them derived from measured gaps. They were 0.91 and 0.93 eV off (root mean square). Half of the valence offsets were within 0.38 eV, but 19 missed by over 1 eV, and the worst by 3.9 eV. Sorted afterwards, those with a face that is said to be made neutral by a partly filled plane, or with a warning of a field, did no better than predicting no change, and those with a gap of over 6 eV were about 1.2 eV off. The work and the dipole are unchecked. About a fifth of the library was added after this comparison: most of its magnets, ordered alloys and semimetals, every crystal of over 24 atoms, and those with Pr, Nd or a noble gas.", "properties": {"valence offset": {"bar": "missed, with a mean error in a change of 0.92 eV, against a bar of 0.35 and 1.76 for predicting no change", "least_change_taken_as_resolved": "0.95 eV"}, "conduction offset": {"bar": "missed, with a mean error in a change of 0.70 eV, against a bar of 0.35 and 1.42 for predicting no change", "least_change_taken_as_resolved": "0.95 eV"}}}, "known_limit": "Our DFT code often warns that a k-mesh, which is shifted off Γ, lacks the crystal's symmetry. For 107 bulk crystals with that warning, the HSE06 gaps were within 0.1 eV of VASP's. Its effect on the slabs is untested.", "warnings": ["This is the B form of Ta₂O₅, which is made under pressure, and not the form of usual films.", "Nothing tests how far the two crystals would react in time, or whether this interface could be grown. Other faces, endings or oxygen contents can give very different values."], "caution": "Some of these results are doubtful; see the notes after them.", "substrate": {"formula": "MoO3", "space_group": "Pnma", "lattice_lengths_A": [13.616, 3.687, 3.901], "face": "(100)", "cells_in_the_ending": 1, "outer_planes_before_relaxing": "O, MoO at 1.8 Å, O at 2.2 Å", "on_the_relaxed_bare_face": "each element's outermost atom lies at a depth of 0.0 Å for O and 1.7 Å for Mo", "hse06_gap_eV": 3.2, "r2scan_rvv10_gap_without_spin_orbit_coupling_eV": 2.25, "spin_orbit_coupling_included": true, "bare_ionisation_energy_eV": 9.53, "bare_electron_affinity_eV": 6.33}, "film": {"formula": "Ta2O5", "space_group": "C2/c", "lattice_lengths_A": [12.798, 4.838, 5.511], "face": "(110)", "cells_in_the_ending": 1, "outer_planes_before_relaxing": "TaO₂, O₂ at 1.0 Å, TaO at 1.4 Å, TaO at 2.2 Å", "on_the_relaxed_bare_face": "each element's outermost atom lies at a depth of 0.0 Å for O and 0.6 Å for Ta", "note": "The lattice lengths are the unstrained crystal's, and the bare levels the strained film's.", "hse06_gap_eV": 4.69, "r2scan_rvv10_gap_without_spin_orbit_coupling_eV": 3.68, "spin_orbit_coupling_included": true, "bare_ionisation_energy_eV": 7.53, "bare_electron_affinity_eV": 2.84}, "fit": "2 cells of Ta₂O₅(110) on 5 of MoO₃(100), with [001] along [011], in 71.9 Å² and 232 atoms; the film is strained by +1.1% and −3.1% in the plane and +0.9% along its normal", "values": {"valence_offset_eV": 2.3, "conduction_offset_eV": 3.78, "work_of_separation_J_per_m2": 0.38, "shortest_distance_across_A": 2.24, "interface_dipole_eV": 0.3, "alignment": "staggered (type II), with the lower conduction edge in MoO₃ and the higher valence edge in Ta₂O₅"}, "standard_errors": {"valence_offset_eV": 0.2, "conduction_offset_eV": 0.2, "interface_dipole_eV": 0.2}, "definitions": {"valence_offset_eV": "The film's valence edge less the substrate's.", "conduction_offset_eV": "The film's conduction edge less the substrate's.", "work_of_separation_J_per_m2": "The energy to part the interface into two relaxed slabs, with the film still strained.", "shortest_distance_across_A": "The shortest distance between an atom of the substrate and one of the film.", "interface_dipole_eV": "How far joining raises the film's levels against the substrate's, from where a common vacuum level puts them.", "standard_errors": "Rough allowances for tied endings, a field in a slab, charge in r²SCAN's bands or a semimetal's gap on the k-mesh. They aren't statistical, and leave out the method's own error."}, "search": ["the learned potential PET-MAD, with D3's dispersion, relaxed 32 placings, and has a work of separation of 0.53 J/m² for this one", "MoO₃ ends, before relaxing and in one cell of its face, in O, MoO at 1.8 Å, O at 2.2 Å", "Ta₂O₅ ends, before relaxing and in one cell of its face, in TaO₂, O₂ at 1.0 Å, TaO at 1.4 Å, TaO at 2.2 Å"], "other_endings": [], "bonding": "shortest distance across 2.24 Å (Ta–O, the film's atom first); contacts within 1.17 times their covalent radii and 0.7 Å of both atoms' shortest: Ta–O 2.8 per nm² at 2.24–2.25 Å", "structure": {"cell_A": [[3.687, 3.901, 0.0], [-11.061, 7.803, 0.0], [0.0, 0.0, 53.76]], "symbols": "O Mo O O O O Mo O O Mo O O O O Mo O O Mo O O O O Mo O O Mo O O O O Mo O O Mo O O O O Mo O O Mo O O O O Mo O O Mo O O O O Mo O O Mo O O O O Mo O O Mo O O O O Mo O O Mo O O O O Mo O O Mo O O O O Mo O O Mo O O O O Mo O O Mo O O O O Mo O O Mo O O O O Mo O O Mo O O O O Mo O O Ta O O O Ta O O Ta O O O Ta O O Ta O O O Ta O O Ta O O O Ta O O Ta O O O Ta O O Ta O O O Ta O O Ta O O O Ta O O Ta O O O Ta O O Ta O O O Ta O O Ta O O O Ta O O Ta O O O Ta O O Ta O O O Ta O O Ta O O O Ta O O Ta O O O Ta O O Ta O O O Ta O O Ta O O O Ta O", "substrate_atoms": 120, "positions_from_the_learned_potential_A": [[-6.45, 7.92, 7.32], [-6.45, 8.09, 8.98], [-6.46, 9.82, 9.2], [-4.61, 7.79, 9.52], [-10.14, 7.8, 11.36], [-4.61, 9.68, 11.66], [-8.3, 7.51, 11.89], [-8.3, 7.67, 13.55], [-6.45, 9.62, 14.14], [-6.45, 9.45, 15.81], [-10.14, 7.72, 16.03], [-4.61, 9.75, 16.34], [-6.45, 9.75, 18.16], [-4.61, 7.89, 18.47], [-8.3, 6.15, 18.69], [-8.3, 5.99, 20.36], [-6.45, 7.94, 20.95], [-6.45, 8.09, 22.62], [-6.41, 9.83, 22.85], [-4.58, 7.77, 23.23], [-10.17, 7.77, 25.15], [-4.58, 9.72, 25.11], [-8.27, 7.52, 25.5], [-8.04, 7.54, 27.15], [-2.77, 4.01, 7.32], [-2.77, 4.18, 8.98], [-2.77, 5.92, 9.2], [-0.93, 3.89, 9.52], [-2.77, 7.8, 11.36], [-0.93, 5.78, 11.66], [-4.61, 3.61, 11.89], [-4.61, 3.77, 13.55], [-2.77, 5.72, 14.14], [-2.77, 5.55, 15.81], [-2.77, 7.72, 16.03], [-0.92, 5.85, 16.34], [-2.77, 5.85, 18.16], [-0.92, 3.98, 18.47], [-0.92, 6.15, 18.69], [-0.92, 5.99, 20.36], [-2.77, 4.04, 20.95], [-2.78, 4.18, 22.61], [-2.75, 5.91, 22.87], [-0.95, 3.88, 23.22], [-2.76, 7.82, 25.13], [-0.9, 5.75, 25.46], [-4.61, 3.58, 25.65], [-4.61, 3.77, 27.3], [-2.77, 7.92, 7.32], [-2.77, 8.09, 8.98], [-6.46, 5.92, 9.2], [-4.61, 3.89, 9.52], [-6.46, 7.8, 11.36], [-4.61, 5.78, 11.66], [-4.61, 7.51, 11.89], [-4.61, 7.67, 13.55], [-6.45, 5.72, 14.14], [-6.45, 5.55, 15.81], [-6.45, 7.72, 16.03], [-4.61, 5.85, 16.34], [-6.45, 5.85, 18.16], [-4.61, 3.98, 18.47], [-4.61, 6.15, 18.69], [-4.61, 5.99, 20.36], [-2.77, 7.94, 20.95], [-2.75, 8.09, 22.61], [-6.45, 5.92, 22.85], [-4.61, 3.92, 23.23], [-6.43, 7.84, 24.91], [-4.62, 5.89, 25.57], [-4.63, 7.62, 25.53], [-4.82, 8.14, 27.17], [-10.14, 7.92, 7.32], [-10.14, 8.09, 8.98], [0.92, 2.02, 9.2], [-8.3, 7.79, 9.52], [0.92, 3.9, 11.36], [-8.3, 9.68, 11.66], [2.76, 3.61, 11.89], [2.77, 3.77, 13.55], [0.92, 1.82, 14.14], [0.92, 1.65, 15.81], [0.92, 3.82, 16.03], [-8.3, 9.75, 16.34], [0.92, 1.95, 18.16], [-8.3, 7.89, 18.47], [-8.3, 10.05, 18.69], [-8.3, 9.89, 20.36], [-10.14, 7.94, 20.95], [-10.15, 8.09, 22.6], [0.88, 2.02, 22.86], [-8.3, 7.85, 23.16], [0.9, 3.85, 24.95], [-8.31, 9.63, 25.37], [2.74, 3.56, 25.59], [2.52, 3.74, 27.22], [0.92, 4.01, 7.32], [0.92, 4.18, 8.98], [-2.77, 2.02, 9.2], [2.76, 3.89, 9.52], [-2.77, 3.9, 11.36], [-0.93, 1.88, 11.66], [-0.92, 3.61, 11.89], [-0.92, 3.77, 13.55], [0.92, 5.72, 14.14], [0.92, 5.55, 15.81], [-2.77, 3.82, 16.03], [-0.92, 1.95, 16.34], [-2.77, 1.95, 18.16], [2.77, 3.98, 18.47], [-0.92, 2.25, 18.69], [-0.92, 2.08, 20.36], [0.92, 4.04, 20.95], [0.92, 4.17, 22.61], [-2.79, 2.01, 22.87], [2.76, 3.86, 23.12], [-2.75, 3.92, 25.15], [-0.99, 1.84, 25.21], [-0.91, 3.54, 25.49], [-0.68, 3.5, 27.2], [1.16, 2.11, 46.44], [-1.62, 6.34, 45.82], [-0.33, 5.03, 46.31], [-1.68, 2.93, 45.37], [-2.95, 5.25, 45.3], [0.24, 3.34, 45.21], [-4.45, 3.16, 44.39], [1.75, 4.05, 44.35], [-2.64, 3.71, 43.93], [0.16, 1.89, 43.86], [-0.81, 4.41, 43.52], [-2.43, 2.2, 42.77], [-0.85, 0.72, 42.8], [-3.42, 5.08, 42.72], [-1.34, 6.7, 41.76], [-0.27, 5.1, 41.72], [1.3, 3.69, 41.69], [-0.37, 1.56, 40.97], [-1.35, 4.01, 40.74], [-2.09, 7.9, 40.52], [0.65, 5.79, 40.18], [-4.22, 4.66, 39.76], [-1.49, 2.55, 39.42], [-2.22, 6.44, 39.2], [0.48, 3.04, 38.97], [-1.18, 0.92, 38.29], [-3.3, 5.34, 38.18], [-2.21, 3.76, 38.14], [-0.11, 5.44, 37.25], [0.98, 3.86, 37.22], [-4.83, 4.38, 37.11], [-2.8, 6.16, 36.42], [-0.1, 2.76, 36.19], [-0.83, 6.65, 35.97], [1.91, 4.54, 35.63], [-2.97, 3.41, 35.21], [-0.23, 1.3, 34.87], [-0.96, 5.19, 34.65], [-1.95, 7.65, 34.42], [-3.62, 5.52, 33.75], [-2.04, 4.11, 33.63], [-0.98, 2.5, 33.63], [1.12, 4.16, 32.63], [-5.17, 4.62, 32.59], [-3.56, 3.13, 32.62], [-1.49, 4.82, 31.9], [-2.52, 7.32, 31.65], [0.36, 5.55, 31.42], [-4.13, 5.2, 31.09], [-1.6, 2.18, 30.77], [-2.6, 5.92, 30.22], [0.53, 3.99, 30.01], [-0.67, 6.33, 30.06], [-2.15, 4.31, 29.17], [-0.77, 2.99, 29.32], [0.25, 1.31, 28.94], [-2.53, 7.96, 46.44], [-8.99, 8.29, 45.82], [-7.7, 6.98, 46.31], [-5.37, 8.78, 45.37], [-6.63, 11.11, 45.3], [-7.13, 5.29, 45.21], [-8.14, 9.01, 44.39], [-5.62, 6.0, 44.35], [-6.33, 9.56, 43.93], [-3.52, 7.74, 43.86], [-8.18, 6.36, 43.52], [-6.12, 8.05, 42.77], [-4.54, 6.57, 42.8], [-7.11, 10.94, 42.72], [-8.71, 8.65, 41.76], [-7.64, 7.05, 41.72], [-6.07, 5.64, 41.69], [-4.05, 7.41, 40.97], [-5.04, 9.86, 40.74], [1.6, 2.04, 40.52], [-6.72, 7.74, 40.18], [-7.91, 10.51, 39.76], [-5.17, 8.41, 39.42], [-9.59, 8.4, 39.2], [-6.89, 5.0, 38.97], [-4.86, 6.77, 38.29], [-6.98, 11.19, 38.18], [-5.89, 9.61, 38.14], [-7.48, 7.39, 37.25], [-6.4, 5.81, 37.22], [-8.51, 10.23, 37.11], [-10.17, 8.11, 36.42], [-3.79, 8.61, 36.19], [-8.21, 8.6, 35.97], [-5.47, 6.49, 35.63], [-6.65, 9.26, 35.21], [-3.92, 7.16, 34.87], [-8.33, 7.15, 34.65], [-9.32, 9.6, 34.42], [-7.31, 11.37, 33.73], [-5.73, 9.96, 33.63], [-4.67, 8.36, 33.63], [-6.29, 6.12, 32.61], [2.21, 2.65, 32.57], [-7.25, 8.95, 32.58], [-8.91, 6.75, 31.87], [1.16, 1.47, 31.59], [-7.08, 7.45, 31.39], [-7.82, 11.05, 31.05], [-5.34, 7.99, 30.73], [-10.01, 7.88, 30.15], [-6.95, 5.9, 29.93], [-8.09, 8.27, 30.01], [-5.88, 10.15, 29.08], [-4.55, 8.75, 29.26], [-3.41, 7.1, 29.02]], "relaxed_positions_A": [[-6.45, 7.92, 7.32], [-6.45, 8.09, 8.98], [-6.46, 9.82, 9.2], [-4.61, 7.79, 9.52], [-10.14, 7.8, 11.36], [-4.61, 9.68, 11.66], [-8.3, 7.51, 11.89], [-8.3, 7.67, 13.55], [-6.45, 9.62, 14.14], [-6.45, 9.45, 15.81], [-10.14, 7.72, 16.03], [-4.61, 9.75, 16.34], [-6.45, 9.75, 18.16], [-4.61, 7.89, 18.47], [-8.3, 6.15, 18.69], [-8.3, 5.99, 20.36], [-6.45, 7.94, 20.95], [-6.45, 8.11, 22.62], [-6.42, 9.85, 22.83], [-4.59, 7.8, 23.2], [-10.16, 7.82, 25.05], [-4.59, 9.74, 25.13], [-8.28, 7.56, 25.49], [-8.08, 7.6, 27.13], [-2.77, 4.01, 7.32], [-2.77, 4.18, 8.98], [-2.77, 5.92, 9.2], [-0.93, 3.89, 9.52], [-2.77, 7.8, 11.36], [-0.93, 5.78, 11.66], [-4.61, 3.61, 11.89], [-4.61, 3.77, 13.55], [-2.77, 5.72, 14.14], [-2.77, 5.55, 15.81], [-2.77, 7.72, 16.03], [-0.92, 5.85, 16.34], [-2.77, 5.85, 18.16], [-0.92, 3.98, 18.47], [-0.92, 6.15, 18.69], [-0.92, 5.99, 20.36], [-2.77, 4.04, 20.95], [-2.78, 4.2, 22.62], [-2.77, 5.93, 22.85], [-0.95, 3.92, 23.18], [-2.76, 7.82, 25.04], [-0.91, 5.76, 25.44], [-4.62, 3.61, 25.61], [-4.63, 3.81, 27.26], [-2.77, 7.92, 7.32], [-2.77, 8.09, 8.98], [-6.46, 5.92, 9.2], [-4.61, 3.89, 9.52], [-6.46, 7.8, 11.36], [-4.61, 5.78, 11.66], [-4.61, 7.51, 11.89], [-4.61, 7.67, 13.55], [-6.45, 5.72, 14.14], [-6.45, 5.55, 15.81], [-6.45, 7.72, 16.03], [-4.61, 5.85, 16.34], [-6.45, 5.85, 18.16], [-4.61, 3.98, 18.47], [-4.61, 6.15, 18.69], [-4.61, 5.99, 20.36], [-2.77, 7.94, 20.95], [-2.75, 8.1, 22.62], [-6.45, 5.93, 22.83], [-4.61, 3.92, 23.2], [-6.43, 7.84, 24.89], [-4.63, 5.88, 25.5], [-4.63, 7.62, 25.49], [-4.8, 8.09, 27.14], [-10.14, 7.92, 7.32], [-10.14, 8.09, 8.98], [0.92, 2.02, 9.2], [-8.3, 7.79, 9.52], [0.92, 3.9, 11.36], [-8.3, 9.68, 11.66], [2.76, 3.61, 11.89], [2.77, 3.77, 13.55], [0.92, 1.82, 14.14], [0.92, 1.65, 15.81], [0.92, 3.82, 16.03], [-8.3, 9.75, 16.34], [0.92, 1.95, 18.16], [-8.3, 7.89, 18.47], [-8.3, 10.05, 18.69], [-8.3, 9.89, 20.36], [-10.14, 7.94, 20.95], [-10.15, 8.1, 22.61], [0.88, 2.03, 22.83], [-8.3, 7.86, 23.12], [0.88, 3.86, 24.89], [-8.29, 9.67, 25.29], [2.74, 3.61, 25.48], [2.52, 3.8, 27.12], [0.92, 4.01, 7.32], [0.92, 4.18, 8.98], [-2.77, 2.02, 9.2], [2.76, 3.89, 9.52], [-2.77, 3.9, 11.36], [-0.93, 1.88, 11.66], [-0.92, 3.61, 11.89], [-0.92, 3.77, 13.55], [0.92, 5.72, 14.14], [0.92, 5.55, 15.81], [-2.77, 3.82, 16.03], [-0.92, 1.95, 16.34], [-2.77, 1.95, 18.16], [2.77, 3.98, 18.47], [-0.92, 2.25, 18.69], [-0.92, 2.08, 20.36], [0.92, 4.04, 20.95], [0.91, 4.2, 22.62], [-2.79, 2.03, 22.85], [2.75, 3.89, 23.14], [-2.77, 3.92, 25.08], [-1.0, 1.85, 25.15], [-0.92, 3.56, 25.47], [-0.68, 3.48, 27.16], [1.16, 2.11, 46.38], [-1.61, 6.33, 45.76], [-0.33, 5.02, 46.25], [-1.68, 2.93, 45.31], [-2.94, 5.25, 45.24], [0.24, 3.33, 45.15], [-4.45, 3.15, 44.33], [1.76, 4.04, 44.29], [-2.64, 3.7, 43.87], [0.17, 1.88, 43.8], [-0.8, 4.41, 43.46], [-2.42, 2.19, 42.7], [-0.85, 0.71, 42.74], [-3.42, 5.08, 42.66], [-1.33, 6.69, 41.7], [-0.27, 5.1, 41.66], [1.31, 3.68, 41.63], [-0.36, 1.55, 40.91], [-1.35, 4.0, 40.68], [-2.08, 7.89, 40.46], [0.66, 5.79, 40.12], [-4.22, 4.65, 39.7], [-1.48, 2.55, 39.36], [-2.21, 6.44, 39.14], [0.49, 3.04, 38.91], [-1.17, 0.92, 38.23], [-3.29, 5.33, 38.12], [-2.2, 3.76, 38.08], [-0.1, 5.43, 37.19], [0.98, 3.85, 37.15], [-4.82, 4.37, 37.05], [-2.8, 6.15, 36.36], [-0.1, 2.75, 36.13], [-0.83, 6.64, 35.91], [1.91, 4.54, 35.57], [-2.96, 3.4, 35.15], [-0.23, 1.3, 34.81], [-0.96, 5.19, 34.59], [-1.94, 7.64, 34.36], [-3.6, 5.51, 33.67], [-2.03, 4.09, 33.59], [-0.96, 2.49, 33.54], [1.11, 4.14, 32.59], [-5.16, 4.61, 32.56], [-3.56, 3.12, 32.56], [-1.5, 4.81, 31.83], [-2.47, 7.32, 31.55], [0.35, 5.52, 31.38], [-4.11, 5.2, 31.03], [-1.59, 2.16, 30.78], [-2.58, 5.89, 30.16], [0.55, 3.96, 29.98], [-0.64, 6.3, 29.96], [-2.12, 4.27, 29.09], [-0.75, 2.94, 29.34], [0.26, 1.28, 28.87], [-2.52, 7.96, 46.38], [-8.99, 8.28, 45.76], [-7.7, 6.97, 46.25], [-5.37, 8.78, 45.31], [-6.63, 11.1, 45.24], [-7.13, 5.28, 45.15], [-8.13, 9.0, 44.33], [-5.62, 5.99, 44.29], [-6.33, 9.55, 43.87], [-3.52, 7.74, 43.8], [-8.18, 6.36, 43.46], [-6.11, 8.05, 42.7], [-4.53, 6.57, 42.74], [-7.11, 10.93, 42.66], [-8.71, 8.64, 41.7], [-7.64, 7.05, 41.66], [-6.07, 5.63, 41.63], [-4.05, 7.4, 40.91], [-5.04, 9.85, 40.68], [1.61, 2.04, 40.46], [-6.72, 7.74, 40.12], [-7.9, 10.5, 39.7], [-5.17, 8.4, 39.36], [-9.58, 8.39, 39.14], [-6.89, 4.99, 38.91], [-4.86, 6.77, 38.23], [-6.98, 11.19, 38.12], [-5.89, 9.61, 38.08], [-7.48, 7.38, 37.19], [-6.39, 5.8, 37.15], [-8.51, 10.22, 37.05], [-10.17, 8.1, 36.36], [-3.78, 8.6, 36.13], [-8.2, 8.59, 35.91], [-5.46, 6.49, 35.57], [-6.65, 9.25, 35.15], [-3.91, 7.15, 34.81], [-8.33, 7.14, 34.59], [-9.32, 9.59, 34.36], [-7.29, 11.36, 33.66], [-5.72, 9.94, 33.59], [-4.65, 8.34, 33.54], [-6.29, 6.1, 32.57], [2.22, 2.64, 32.54], [-7.25, 8.94, 32.53], [-8.91, 6.75, 31.81], [1.2, 1.47, 31.51], [-7.08, 7.44, 31.35], [-7.8, 11.05, 31.0], [-5.32, 7.99, 30.74], [-9.98, 7.85, 30.1], [-6.91, 5.88, 29.91], [-8.06, 8.25, 29.93], [-5.83, 10.11, 29.01], [-4.52, 8.72, 29.28], [-3.41, 7.07, 28.94]], "largest_force_eV_per_A": 0.04}, "notes_on_the_results": {"warnings": ["In r²SCAN's narrower gaps the two crystals' bands overlap, so charge that passes between them may make the offsets too small."]}, "run_times": ["structure search with the learned potential PET-MAD and D3 (232 atoms): 714 s on 16 vCPUs (AMD EPYC).", "r²SCAN+rVV10 potentials and edges of a bulk crystal in our DFT code, 2 runs (14 to 16 atoms): 6 to 9 s each on 16 vCPUs (AMD EPYC, Intel Xeon).", "HSE06 band edges of a bulk crystal in our DFT code, 2 runs (14 to 16 atoms): 10 to 13 s each on 16 vCPUs (AMD EPYC, Intel Xeon).", "r²SCAN+rVV10 relaxation of a slab in our DFT code, 3 runs (112 to 232 atoms): 109 to 1,503 s each on 16 vCPUs (AMD EPYC, Intel Xeon).", "r²SCAN+rVV10 single point of a slab in our DFT code, 3 runs (112 to 232 atoms): 47 to 326 s each on 16 vCPUs (AMD EPYC)."]}